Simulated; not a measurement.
{"property": "nucleation of a metal on a surface: a small cluster, flat against heaped", "metal": "Nb", "atoms": 5, "substrate": "bare RuAl(110)", "series": ["Nb clusters on bare RuAl(110), by the number of atoms", "Clusters of 5 atoms on bare RuAl(110), by the metal", "Clusters of 5 Nb atoms, by the substrate"], "slab": "The slab was cut from the bulk crystal, with 4 atomic layers. The lowest 2 are held at the bulk's places. Its cell has 64 atoms. In r²SCAN+rVV10 this slab is slightly lower with weak magnetic moments, which may be an artefact of the functional.", "method": "Plane-wave PAW DFT, with a dipole correction, a 3×3 k-mesh and 0.15 eV of Gaussian smearing, from which the energies are extrapolated to none. PBEsol (cutoff 420 eV) chose the structures. r²SCAN+rVV10 (450 eV) and RPBE (420 eV) relaxed those again wherever they give a value, with no wider search. All are on r²SCAN+rVV10's lattice. In the DFT code each final energy had a search for lower electronic states with collinear spins, which doesn't try every magnetic order. There is no spin–orbit, zero-point or thermal term, and no vibrations were calculated. The free atom is in each method's lowest state, which needn't be the real atom's.", "search": "The learned potentials PET-MAD-S v1.6.0 and PET-OMat-S v1.0.0 (with D3) and a third one relaxed 470 random, grown and altered starts, and any that split or came within 4.3 Å of its periodic image was dropped. PBEsol at 420 eV on a 2×2 k-mesh shifted off Γ began to relax 21 of their low structures, and went on with 3, of which 2 had the full settings. A potential also chose some of the relaxations' steps, but every structure here ends on DFT's own forces (at most 0.06 eV/Å, or 0.08 in the other relaxed methods).", "definitions": "A cluster is heaped if an atom sits on top of others, or stands over 1.2 Å above one and clearly further from the slab, so an upright one counts. Any other is called flat, and can be tilted, puckered or even three-dimensional. Either may be a saddle. One under which a bond of the slab has parted counts apart, as reacted. Reactions, alloying and defects weren't searched for. But for their difference, the energies are of the lower of flat and heaped, and a positive binding is a gain.", "known_errors": "This method missed our own marks against measurements. In r²SCAN+rVV10, dimers' binding on metals had a median error of 47% (0.09 eV; always guessing the measured median gives 34%), too strong in 6 of 14, with the right sign in 10 of 11 changes over 0.1 eV. Lone atoms' binding, nearly all on metals, had a median error of 26% (0.53 eV; always guessing the measured median gives 15%), too strong in 21 of 26, with the right sign in 48 of 62 changes over 0.1 eV. Whether the flat cluster of six is the lower gave the observed wetting in 50 of 59 pairs, and wrongly said 'wets' in 9 and 'does not wet' in 0, while guessing that metals alone are wetted gets 50. No nitride, silica or passivated face was among these. A search of twice the effort from another seed, on 25 random pairs of this sort, ended over 0.1 eV lower for 8 of 129 structures and as much higher for 1 (by at most 1.2 eV, or 11% of that one's binding against free atoms). It found 6 forms that the first hadn't, and missed 3. With a denser mesh (and a metal one layer thicker) or a wider sheet, the binding per atom of 12 clusters of four against free atoms moved by at most 0.09 eV (2%). Heaped less flat moved by at most 0.11 eV (10% of its mean size), but for one case whose new search missed the lowest heap, by 2.0 eV.", "doubts": ["Some of these results are doubtful; see the notes after them."], "energies_eV": {"heaped less flat, for the whole cluster (positive if flat is lower)": {"PBEsol": 1.14, "r²SCAN+rVV10": 1.33, "RPBE": 0.8}, "binding per atom, against lone adatoms": {"PBEsol": 0.0, "r²SCAN+rVV10": 0.04, "RPBE": 0.04}, "binding of the last atom, against a lone adatom": {"PBEsol": 0.28, "r²SCAN+rVV10": 0.33, "RPBE": 0.23}, "energy per atom over the bulk metal": {"PBEsol": 0.45, "r²SCAN+rVV10": 0.39, "RPBE": 0.47}, "binding per atom, against free atoms": {"PBEsol": 7.25, "r²SCAN+rVV10": 6.37, "RPBE": 5.92}, "binding against two clusters, of 3 and 2 atoms": {"PBEsol": 0.92, "r²SCAN+rVV10": 0.96, "RPBE": 0.85}}, "agreement_on_the_sign": {"heaped less flat, for the whole cluster (positive if flat is lower)": "all 3 methods agree", "binding per atom, against lone adatoms": "too close to tell, as a value is within 0.04 eV of zero"}, "structures_in_PBEsol": {"surface_cell_ang": [[11.91, 0.0], [-5.95, 8.42]], "flat": {"shape": "planar", "raised_atoms": 0, "distances_between_neighbours_ang": [2.57, 2.57, 2.57, 2.57, 3.48, 3.48], "each_atom's_nearest_in_the_slab_ang": ["Ru 2.32, Ru 2.53", "Al 2.78, Al 2.78, Ru 3.00, Ru 3.00", "Ru 2.32, Ru 2.53", "Ru 2.32, Ru 2.53", "Ru 2.32, Ru 2.53"], "heights_over_the_clean_slab's_highest_atom_but_H_ang": [1.93, 2.23, 1.93, 1.93, 1.93], "largest_move_of_a_slab_atom_but_H_ang": 0.14, "bader_charge_e": 1.4, "atoms'_Hirshfeld_moments_muB": [0.1, 0.3, 0.1, 0.1, 0.1], "moment_of_the_cell_muB": 0.6, "work_function_eV": 3.52, "binding_within_the_cluster_lifted_off_and_frozen_eV": 13.63, "binding_of_that_frozen_cluster_to_the_slab_eV": 22.63, "distance_to_its_periodic_image_ang": 5.3, "atoms_from_its_middle_ang": ["Nb -1.74 -1.87 -0.06", "Nb 0.00 0.00 0.24", "Nb 1.74 -1.86 -0.06", "Nb -1.74 1.87 -0.06", "Nb 1.74 1.86 -0.06"], "nearest_slab_atoms_ang": ["Ru -3.01 -2.12 -1.99", "Ru 3.01 2.12 -1.98", "Ru -3.01 2.12 -1.99", "Ru 3.01 -2.12 -1.98", "Ru 0.00 2.13 -1.88", "Ru 0.00 -2.13 -1.88", "Al 1.54 0.00 -2.08", "Al -1.54 0.00 -2.08", "Al -1.45 4.25 -1.95", "Al -1.45 -4.25 -1.94", "Al 1.45 -4.25 -1.94", "Al 1.45 4.25 -1.94"]}, "heaped": {"shape": "three-dimensional", "raised_atoms": 1, "distances_between_neighbours_ang": [2.62, 2.62, 2.63, 2.63, 2.87, 2.87, 2.97, 2.97], "each_atom's_nearest_in_the_slab_ang": ["Ru 2.48, Ru 2.54, Al 2.61", "Ru 2.48, Ru 2.54, Al 2.61", "Ru 2.48, Ru 2.54, Al 2.61", "Ru 4.09", "Ru 2.48, Ru 2.53, Al 2.61"], "heights_over_the_clean_slab's_highest_atom_but_H_ang": [1.96, 1.96, 1.96, 3.59, 1.96], "largest_move_of_a_slab_atom_but_H_ang": 0.22, "bader_charge_e": 1.11, "atoms'_Hirshfeld_moments_muB": [0.0, 0.0, 0.0, 0.0, 0.0], "moment_of_the_cell_muB": 0.0, "work_function_eV": 3.76, "binding_within_the_cluster_lifted_off_and_frozen_eV": 17.96, "binding_of_that_frozen_cluster_to_the_slab_eV": 17.18, "distance_to_its_periodic_image_ang": 6.3, "atoms_from_its_middle_ang": ["Nb 1.49 1.44 -0.33", "Nb -1.48 1.43 -0.32", "Nb 1.48 -1.43 -0.32", "Nb 0.00 0.00 1.30", "Nb -1.49 -1.44 -0.33"], "nearest_slab_atoms_ang": ["Ru 0.00 2.13 -2.19", "Ru 0.00 -2.13 -2.19", "Ru -2.99 -2.12 -2.25", "Ru 2.99 2.12 -2.25", "Ru -2.99 2.12 -2.25", "Ru 2.99 -2.12 -2.25", "Al -1.50 0.00 -2.51", "Al 1.50 0.00 -2.51", "Al -1.48 -4.24 -2.22", "Al 1.48 4.24 -2.22", "Al 1.48 -4.24 -2.22", "Al -1.48 4.24 -2.22"]}}, "lone_adatom": {"binding_against_the_free_atom_eV": {"PBEsol": 7.25, "r²SCAN+rVV10": 6.33, "RPBE": 5.87}, "in_PBEsol": {"each_atom's_nearest_in_the_slab_ang": ["Ru 2.29, Ru 2.29"], "heights_over_the_clean_slab's_highest_atom_but_H_ang": [1.71], "largest_move_of_a_slab_atom_but_H_ang": 0.11, "bader_charge_e": 0.32, "atoms'_Hirshfeld_moments_muB": [0.0], "moment_of_the_cell_muB": 0.0, "work_function_eV": 4.08}}, "free_atom's_unpaired_electrons": {"PBEsol": 5.0, "r²SCAN+rVV10": 5.0, "RPBE": 5.0}, "bulk_metal_cohesive_energy_eV": {"PBEsol": 7.7, "r²SCAN+rVV10": 6.76, "RPBE": 6.39}, "clean_slab_in_PBEsol": {"work_function_eV": 4.78}, "other_runs": "Those of the lone adatom, the clean slab and the other references are in this pair's record of two atoms, and each smaller cluster's in its own.", "notes_on_the_results": {"doubts": ["The program questioned the state or energy of the lone adatom in r²SCAN+rVV10 (unconfirmed_state), the flat cluster in r²SCAN+rVV10 (unconfirmed_state), the free atom in PBEsol (fractionally_occupied_shell) and the clean slab in r²SCAN+rVV10 (lower_energy_magnetic_state).", "The clean slab is magnetic in r²SCAN+rVV10, which may be an artefact, and the energies there include whatever of that magnetism the metal quenches."]}, "run_times": ["relaxations with a learned potential, and not DFT, 5 runs (69 atoms): 1 to 19 s each on one shared H100.", "search for a cluster's structures on the learned potential PET-MAD-S v1.6.0 (69 atoms): 480 s on 8 vCPUs (AMD EPYC).", "search for a cluster's structures on the learned potential PET-OMat-S v1.0.0 (69 atoms): 297 s on 8 vCPUs (AMD EPYC).", "PBEsol points of a first look at a cluster, in the DFT code, 10 runs (69 atoms): 9 to 15 s each on one H100.", "PBEsol points of a first look at a cluster (first steps chosen on PET-MAD-S v1.6.0, corrected to them), in the DFT code, 5 runs (69 atoms): 18 to 24 s each on one H100.", "PBEsol points of a first look at a cluster (first steps chosen on PET-OMat-S v1.0.0, corrected to them), in the DFT code, 6 runs (69 atoms): 15 to 19 s each on one H100.", "PBEsol points that relax a cluster, in the DFT code (69 atoms): 14 s on one H100.", "PBEsol points that relax a cluster, with the search for lower states (first steps chosen on PET-MAD-S v1.6.0, corrected to them), in the DFT code (69 atoms): 38 s on one H100.", "PBEsol points that relax a cluster, with the search for lower states (first steps chosen on PET-OMat-S v1.0.0, corrected to them), in the DFT code (69 atoms): 28 s on one H100.", "r²SCAN+rVV10 points that relax a cluster, with the search for lower states (first steps chosen on PET-MAD-S v1.6.0, corrected to them), in the DFT code (69 atoms): 52 s on one H100.", "RPBE points that relax a cluster, with the search for lower states (first steps chosen on PET-MAD-S v1.6.0, corrected to them), in the DFT code (69 atoms): 32 s on one H100.", "PBEsol single points of a cluster lifted off its slab, with the search for lower states, in the DFT code, 2 runs (5 atoms): 11 to 12 s each on one H100.", "r²SCAN+rVV10 points that relax a cluster, with the search for lower states (first steps chosen on PET-OMat-S v1.0.0, corrected to them), in the DFT code (69 atoms): 57 s on one H100.", "RPBE points that relax a cluster, with the search for lower states (first steps chosen on PET-OMat-S v1.0.0, corrected to them), in the DFT code (69 atoms): 29 s on one H100."]}